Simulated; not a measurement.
{"material": "amorphous Si₄₃Y₃₀Al₂₇ oxynitride with 40% N", "family": "silicate, aluminate and oxynitride glasses", "design": {"Al": 27, "Mg": 0, "Sr": 0, "La": 0, "Y": 30, "Sc": 0, "Ta": 0, "Ti": 0, "nitrogen": 40}, "nominal_atomic_percent": {"Si": 17.7, "Y": 12.35, "Al": 11.12, "O": 35.3, "N": 23.53}, "method": "One small cell of this glass, which a learned potential quenched from the melt. r²SCAN in the DFT code relaxed the atoms without spin, in a cell whose volume the potential had set, and HSE06 was run on the result. A gap lies between a cell's highest filled and lowest empty levels at Γ, so tail and defect states count. The formation energy is from the elements' crystals and O₂ and N₂ molecules, with no correction. The quench is many orders of magnitude faster than any real melt's, and the glass has no hydrogen or pores, so a deposited film may be denser or lighter. This composition may crystallise, unmix or lose nitrogen when it is really melted.", "check_against_measurements": "None of these values has been checked against measurements.", "atoms_in_the_cell": {"Al": 9, "N": 19, "O": 28, "Si": 14, "Y": 10}, "shows_crystalline_order": false, "formation_energy_ev_per_atom": -2.477, "r2scan_gap_ev": 2.999, "hse06_gap_ev": 3.915, "relaxation": {"converged": true, "steps": 8, "energy_change_ev": -0.129, "largest_force_left_ev_per_angstrom": 0.017}, "structure_from_the_learned_potential": {"cubic_cell_side_angstrom": 10.009, "positions_angstrom": {"Al": [[2.003, 9.864, 2.804], [2.97, 7.335, 1.172], [4.793, 8.546, 3.393], [5.173, 5.09, 0.738], [7.758, 4.304, 4.893], [2.741, 3.099, 1.81], [6.797, 7.477, 5.388], [4.655, 5.481, 4.728], [0.742, 8.652, 5.728]], "N": [[6.097, 9.26, 9.403], [7.835, 3.016, 6.297], [6.593, 8.035, 7.097], [9.436, 0.418, 9.067], [3.936, 8.785, 7.588], [0.18, 4.525, 6.127], [1.22, 9.068, 7.384], [5.918, 2.007, 3.034], [4.674, 6.896, 0.57], [4.29, 4.017, 1.992], [0.57, 9.703, 1.744], [6.08, 4.473, 4.275], [2.251, 0.707, 8.842], [9.261, 1.506, 3.889], [6.761, 4.715, 1.653], [9.401, 2.36, 1.166], [7.529, 7.278, 0.606], [0.546, 1.789, 6.622], [1.597, 9.943, 4.647]], "O": [[0.386, 7.026, 5.254], [9.031, 6.445, 2.517], [2.465, 5.53, 7.919], [1.812, 6.029, 1.428], [5.307, 4.719, 9.049], [4.676, 5.028, 6.446], [2.314, 3.152, 0.07], [2.896, 5.388, 4.457], [9.664, 3.443, 8.529], [8.073, 0.072, 1.206], [3.459, 2.615, 7.541], [2.263, 7.916, 9.65], [7.248, 8.762, 4.265], [4.61, 0.062, 4.317], [8.981, 4.887, 0.368], [4.657, 1.899, 9.582], [5.187, 7.198, 4.501], [3.71, 2.381, 4.863], [7.301, 2.698, 9.472], [5.705, 0.713, 6.938], [9.476, 6.614, 7.839], [8.947, 4.075, 3.518], [1.256, 3.335, 2.809], [8.003, 6.055, 5.573], [5.753, 8.958, 1.976], [3.16, 1.344, 2.456], [9.234, 9.67, 5.708], [3.136, 8.432, 2.606]], "Si": [[9.529, 6.06, 6.313], [7.994, 5.819, 1.38], [0.685, 0.606, 8.001], [9.576, 0.633, 0.759], [5.968, 8.032, 0.606], [9.441, 3.167, 6.878], [8.734, 3.287, 9.9], [5.59, 9.246, 7.767], [3.144, 2.132, 9.099], [2.519, 9.012, 8.49], [9.671, 2.762, 2.842], [4.376, 1.578, 3.619], [0.211, 0.898, 5.105], [5.818, 3.79, 2.787]], "Y": [[1.003, 5.56, 9.381], [5.836, 3.093, 7.746], [8.26, 8.393, 8.681], [3.331, 0.643, 6.229], [7.206, 0.877, 5.033], [2.54, 4.14, 6.227], [8.687, 8.61, 2.62], [6.235, 1.154, 0.83], [4.419, 6.449, 8.045], [0.941, 5.527, 3.411]]}}, "structure_relaxed_by_dft": {"cubic_cell_side_angstrom": 10.009, "positions_angstrom": {"Al": [[1.996, 9.865, 2.801], [2.966, 7.339, 1.164], [4.8, 8.532, 3.403], [5.143, 5.071, 0.75], [7.749, 4.305, 4.9], [2.747, 3.083, 1.823], [6.803, 7.503, 5.409], [4.657, 5.464, 4.73], [0.705, 8.66, 5.727]], "N": [[6.062, 9.256, 9.416], [7.86, 3.003, 6.29], [6.601, 8.049, 7.114], [9.468, 0.466, 9.041], [3.943, 8.76, 7.595], [0.19, 4.547, 6.107], [1.254, 9.095, 7.357], [5.921, 1.991, 3.039], [4.657, 6.884, 0.576], [4.272, 4.022, 2.028], [0.566, 9.706, 1.736], [6.076, 4.449, 4.28], [2.287, 0.704, 8.82], [9.261, 1.518, 3.893], [6.735, 4.698, 1.64], [9.377, 2.345, 1.172], [7.512, 7.254, 0.608], [0.601, 1.809, 6.605], [1.576, 9.934, 4.638]], "O": [[0.357, 7.042, 5.231], [9.032, 6.426, 2.494], [2.453, 5.54, 7.937], [1.796, 6.045, 1.43], [5.299, 4.702, 9.062], [4.676, 5.008, 6.452], [2.332, 3.123, 0.092], [2.894, 5.391, 4.463], [9.692, 3.459, 8.516], [8.094, 0.022, 1.096], [3.46, 2.641, 7.575], [2.217, 7.91, 9.647], [7.272, 8.781, 4.293], [4.609, 0.041, 4.327], [8.993, 4.882, 0.354], [4.672, 1.885, 9.609], [5.207, 7.184, 4.51], [3.709, 2.358, 4.876], [7.32, 2.704, 9.443], [5.702, 0.717, 6.952], [9.481, 6.681, 7.814], [8.942, 4.078, 3.511], [1.248, 3.338, 2.805], [7.994, 6.058, 5.578], [5.797, 8.919, 2.002], [3.162, 1.339, 2.477], [9.232, 9.725, 5.761], [3.145, 8.434, 2.597]], "Si": [[9.519, 6.074, 6.304], [7.984, 5.782, 1.374], [0.722, 0.628, 7.986], [9.592, 0.634, 0.735], [5.951, 8.013, 0.608], [9.467, 3.178, 6.861], [8.755, 3.282, 9.884], [5.577, 9.247, 7.771], [3.169, 2.126, 9.119], [2.529, 9.002, 8.487], [9.663, 2.766, 2.835], [4.384, 1.554, 3.634], [0.212, 0.909, 5.098], [5.806, 3.778, 2.784]], "Y": [[0.978, 5.654, 9.369], [5.824, 3.095, 7.755], [8.248, 8.454, 8.726], [3.291, 0.652, 6.264], [7.209, 0.891, 5.038], [2.533, 4.145, 6.247], [8.6, 8.577, 2.547], [6.266, 1.142, 0.818], [4.45, 6.419, 8.047], [0.929, 5.514, 3.406]]}}, "run_times": ["a learned potential's quench at 7 K/ps in LAMMPS, 4 melts to a run, 4 runs (401 to 403 atoms): 2,922 to 6,467 s each on 4 vCPUs (AMD EPYC, Intel Xeon).", "a learned potential's quench of 6 small cells in LAMMPS (80 atoms): 420 s on 4 vCPUs (AMD EPYC).", "r²SCAN relaxation, 6 runs (80 to 83 atoms): 14 to 59 s each on 16 vCPUs (AMD EPYC).", "r²SCAN single point, 6 runs (80 to 83 atoms): 6 to 9 s each on 16 vCPUs (AMD EPYC, Intel Xeon).", "HSE06 single point, 6 runs (80 to 83 atoms): 12 to 41 s each on 16 vCPUs (AMD EPYC, Intel Xeon)."]}